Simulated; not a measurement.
{"title": "B dissolved in NbC, between its sites and at its vacancies", "series": ["B in conducting carbides, at vacancies", "B in conducting carbides, between the sites", "Light impurities in NbC, at C vacancies", "Light impurities in NbC, at Nb vacancies", "Light impurities in NbC, between the sites"], "method": "Plane-wave PAW DFT in VASP 6.6.1, in a neutral periodic cell of the ideal crystal, of fixed size, with no spin–orbit coupling. The supercells have no spin, though PBEsol tested the guest's main structures for a moment. The learned potentials PET-OMat-S 1.0 and PET-MAD-S 1.6 proposed structures and shaped the optimiser's steps, and give none of the values. r²SCAN relaxed them with quicker settings: a coarse 2×2×2 k-mesh, a smearing of 0.2 eV, a cutoff of 400 eV, and softer PAW datasets, some with fewer semicore shells. Those also gave the guest's force constants, by central differences with the host held still. Its final energies are single points at 500 eV, with the recommended or harder datasets, on a 5×5×5 mesh in the coarse mesh's density (Harris's energy), extrapolated from a smearing of 0.1 eV to none. For those each structure was given any symmetry that it had within 0.1 Å, and stretched to those datasets' lattice, which was relaxed at 800 eV. r²SCAN+rVV10, PBEsol and RPBE gave single points at those structures on the coarse mesh, stretched to each one's own lattice (for r²SCAN+rVV10 only to first order, by the pressure), and take r²SCAN's correction for the mesh and its force constants. Each relaxed its own gases and elements.", "search": "Each potential relaxed the guest from starts all over the crystal and within 2.8 Å of each vacancy, and shook the lowest forms. Forms with a neighbour of another element in the vacancy, and the guest at that neighbour's site, were also sought. r²SCAN screened the unlike low ones by single points, and relaxed the likeliest. A lower form can be missed, and the guest meets no other defect or guest. Twenty random cases were searched again, harder and from another seed but with the same potentials. They gave no lower interstitial, and one trap that was 0.04 eV lower. ", "definitions": "A solution energy is that of putting one guest atom in the crystal, in the lowest form found, and is positive where that costs energy. It's static unless it has the zero-point energies, of the guest and the gas alone. At a vacancy the guest may take the empty site or lie beside it, and the removed atom joins its own pure element (diamond; body-centred cubic Nb), so those energies are lower in a crystal that is poor in that element, and the sites are not for one equilibrium. A binding energy is that gained when an interstitial guest meets a vacancy that is already there. A solubility is the guests per host atom in equilibrium with 1 bar of each named gas, for an ideal gas and guests that don't meet. Above about −2 it only says how far the guest's activity must fall for the solution to be dilute, and any compound that the guest forms with the host would cap it. Values at a temperature count the guest's own harmonic vibrations and its equivalent places, but not the host's vibrations, expansion, melting or changes of phase, which can be worth a decade or two. A relaxation volume is the defect's swelling of the crystal at a fixed shape: the rise in the cell's pressure times its volume, over the bulk modulus for an even scaling of the perfect crystal. A free crystal's can differ much where the crystal is anisotropic or its atoms shift under pressure, and a small one even in sign. The strain energy is roughly what the even swelling would release, and hasn't been taken off.", "known_errors": "We found no sound measurement for this sort of guest and host, so these values are unchecked. In tests, a still finer mesh moved solution and binding energies by up to 0.07 eV (6%) in eight cases, harder datasets at 600 eV by up to 0.04 eV (1%) in six, and a self-consistent density moved five solution energies by up to 0.03 eV (1%). Seventeen metals' vacancies were within 3% of a second program's. The fine mesh's own correction can be 0.6 eV (20 to 60%), so the other methods, which borrow it, aren't wholly independent. The cell's size wasn't tested. Relaxation volumes come from the coarse mesh, and were up to 12% off for five interstitials, and probably about 20% for copper's vacancy, though one doubtful test gave 50%.", "host": {"name": "NbC", "structure": "rock salt", "space_group": "Fm-3m (225)", "r²SCAN lattice constants, Å": [4.479, 4.479, 4.479], "r²SCAN bulk modulus, under a uniform stretch with no relaxation, GPa": 312, "supercell": "128 sites, about 13 Å or more from their images", "formation energy, eV per atom": {"r²SCAN": -0.69, "r²SCAN+rVV10": -0.7, "PBEsol": -0.64, "RPBE": -0.61}, "r²SCAN mean Bader charges, e": {"Nb": 1.81, "C": -1.81}}, "forms": {"as an interstitial": {"solution energy, eV": {"from α-rhombohedral B": {"static": {"r²SCAN": 3.26, "r²SCAN+rVV10": 3.28, "PBEsol": 3.13, "RPBE": 3.11}}, "from B₂H₆, leaving H₂": {"static": {"r²SCAN": 3.39, "r²SCAN+rVV10": 3.31, "PBEsol": 3.18, "RPBE": 3.24}, "with zero-point energies": {"r²SCAN": 3.07, "r²SCAN+rVV10": 3.0, "PBEsol": 2.88, "RPBE": 2.94}}}, "agreement": "r²SCAN, r²SCAN+rVV10, PBEsol and RPBE put the static solution energy from α-rhombohedral B from 3.11 to 3.28 eV, a spread of 5% of r²SCAN's value.", "log₁₀ of the solubility in this form": {"under B₂H₆ and H₂": {"100 °C": {"r²SCAN": -37.6, "r²SCAN+rVV10": -36.7, "PBEsol": -35.0, "RPBE": -35.9}, "400 °C": {"r²SCAN": -18.4, "r²SCAN+rVV10": -17.8, "PBEsol": -16.9, "RPBE": -17.4}, "800 °C": {"r²SCAN": -9.3, "r²SCAN+rVV10": -9.0, "PBEsol": -8.5, "RPBE": -8.8}}}, "r²SCAN's lowest form": {"form": "The guest lies 1.62 Å from the nearest site, which is one of Nb.", "guest's nearest atoms' distances, Å": {"C": [1.66, 1.66, 1.66], "Nb": [2.09]}, "guest's Bader charge, e": 1.06, "guest's Bader volume, Å³": 3.7, "quanta of the guest's vibrations, meV": [82, 82, 93], "relaxation volume, Å³": 7.9, "strain energy of the fixed cell, eV": 0.04, "atoms around the guest (x y z from it, Å)": "C -0.86 -1.14 -0.86; C -0.86 0.86 1.14; C 1.14 0.86 -0.86; Nb -1.21 1.21 -1.21; Nb -1.00 -1.45 1.45; Nb 1.45 -1.45 -1.00; Nb 1.45 1.00 1.45; C 1.37 -1.37 1.37"}}, "at the C vacancy": {"lone vacancy's formation energy, eV": {"r²SCAN": 0.19, "RPBE": 0.03}, "solution energy, with the making of the vacancy, eV": {"from α-rhombohedral B": {"static": {"r²SCAN": 0.18, "r²SCAN+rVV10": 0.19, "PBEsol": 0.19, "RPBE": 0.15}}, "from B₂H₆, leaving H₂": {"static": {"r²SCAN": 0.31, "r²SCAN+rVV10": 0.22, "PBEsol": 0.24, "RPBE": 0.29}, "with zero-point energies": {"r²SCAN": -0.02, "r²SCAN+rVV10": -0.1, "PBEsol": -0.07, "RPBE": -0.02}}}, "binding energy, eV": {"static": {"r²SCAN": 3.27, "r²SCAN+rVV10": 3.36, "PBEsol": 3.08, "RPBE": 2.99}, "with zero-point energies": {"r²SCAN": 3.28, "r²SCAN+rVV10": 3.37, "PBEsol": 3.09, "RPBE": 3.0}}, "log₁₀ of the vacancies per host atom that would trap half of the guests": {"100 °C": {"r²SCAN": -43.7, "r²SCAN+rVV10": -45.0, "PBEsol": -41.2, "RPBE": -39.9}, "400 °C": {"r²SCAN": -24.0, "r²SCAN+rVV10": -24.7, "PBEsol": -22.6, "RPBE": -21.9}, "800 °C": {"r²SCAN": -14.9, "r²SCAN+rVV10": -15.3, "PBEsol": -14.0, "RPBE": -13.6}}, "in r²SCAN": {"form": "The guest is on a site of C, 0.0 Å from its centre.", "guest's nearest atoms' distances, Å": {"Nb": [2.26, 2.26, 2.26, 2.26, 2.26, 2.26]}, "guest's Bader charge, e": -1.52, "guest's Bader volume, Å³": 11.4, "quanta of the guest's vibrations, meV": [78, 78, 78], "relaxation volume, Å³": 2.0, "strain energy of the fixed cell, eV": 0.0, "atoms around the guest (x y z from it, Å)": "Nb -2.26 0.00 0.00; Nb 0.00 -2.26 0.00; Nb 0.00 0.00 2.26; Nb 0.00 0.00 -2.26; Nb 0.00 2.26 0.00; Nb 2.26 0.00 0.00; C 0.00 2.26 2.26; C 0.00 -2.26 -2.26; C 2.26 0.00 2.26; C 2.26 -2.26 0.00; C -2.26 0.00 -2.26; C -2.26 2.26 0.00; C 2.26 2.26 0.00; C 2.26 0.00 -2.26; C 0.00 2.26 -2.26; C -2.26 -2.26 0.00; C -2.26 0.00 2.26; C 0.00 -2.26 2.26"}}, "at the Nb vacancy": {"lone vacancy's formation energy, eV": {"r²SCAN": 4.51, "r²SCAN+rVV10": 4.71, "PBEsol": 5.09, "RPBE": 4.35}, "solution energy, with the making of the vacancy, eV": {"from α-rhombohedral B": {"static": {"r²SCAN": 4.54, "r²SCAN+rVV10": 4.66, "PBEsol": 4.78, "RPBE": 4.32}}, "from B₂H₆, leaving H₂": {"static": {"r²SCAN": 4.67, "r²SCAN+rVV10": 4.7, "PBEsol": 4.84, "RPBE": 4.46}, "with zero-point energies": {"r²SCAN": 4.34, "r²SCAN+rVV10": 4.37, "PBEsol": 4.52, "RPBE": 4.15}}}, "binding energy, eV": {"static": {"r²SCAN": 3.23, "r²SCAN+rVV10": 3.33, "PBEsol": 3.44, "RPBE": 3.13}, "with zero-point energies": {"r²SCAN": 3.24, "r²SCAN+rVV10": 3.35, "PBEsol": 3.45, "RPBE": 3.14}}, "agreement": "r²SCAN, r²SCAN+rVV10, PBEsol and RPBE put the static binding energy from 3.13 to 3.44 eV, a spread of 10% of r²SCAN's value.", "log₁₀ of the vacancies per host atom that would trap half of the guests": {"100 °C": {"r²SCAN": -44.1, "r²SCAN+rVV10": -45.5, "PBEsol": -47.0, "RPBE": -42.8}, "400 °C": {"r²SCAN": -24.7, "r²SCAN+rVV10": -25.4, "PBEsol": -26.2, "RPBE": -23.9}, "800 °C": {"r²SCAN": -15.6, "r²SCAN+rVV10": -16.1, "PBEsol": -16.6, "RPBE": -15.2}}, "in r²SCAN": {"form": "The guest lies 1.06 Å from the nearest site, which is one of Nb. Site with no atom of its own within 0.7 Å: Nb (1.1 Å from the guest).", "guest's nearest atoms' distances, Å": {"C": [1.62, 1.62, 1.62]}, "guest's Bader charge, e": 1.75, "guest's Bader volume, Å³": 3.4, "quanta of the guest's vibrations, meV": [64, 81, 81], "relaxation volume, Å³": -1.8, "strain energy of the fixed cell, eV": 0.0, "atoms around the guest (x y z from it, Å)": "C 0.57 1.41 0.57; C 0.57 -0.57 -1.41; C -1.41 -0.57 0.57; Nb -1.71 -0.61 -1.71; Nb -1.71 1.71 0.61; Nb 0.61 1.71 -1.71; C -1.67 1.67 -1.67; C 2.92 -0.62 0.62; C 0.62 -0.62 2.92; C 0.62 -2.92 0.62; Nb 0.62 1.57 2.88; Nb 0.62 -2.88 -1.57; Nb 2.88 1.57 0.62; Nb 2.88 -0.62 -1.57; Nb -1.57 -2.88 0.62; Nb -1.57 -0.62 2.88"}}}, "run_times": ["a perfect crystal, relaxed in r²SCAN in VASP, 5 runs (1 to 12 atoms): 56 to 417 s each on 32 vCPUs (AMD EPYC, Intel Xeon).", "a perfect crystal, relaxed in PBEsol in VASP, 4 runs (1 to 12 atoms): 43 to 209 s each on 32 vCPUs (AMD EPYC, Intel Xeon).", "a perfect crystal, relaxed in RPBE in VASP, 4 runs (1 to 12 atoms): 35 to 324 s each on 32 vCPUs (AMD EPYC, Intel Xeon).", "a perfect crystal, relaxed in r²SCAN+rVV10 in VASP, 4 runs (1 to 12 atoms): 68 to 400 s each on 32 vCPUs (AMD EPYC, Intel Xeon).", "a reference gas, relaxed in r²SCAN in VASP, with its vibrations, 2 runs (2 to 8 atoms): 197 to 926 s each on 16 vCPUs (AMD EPYC).", "a reference gas, relaxed in PBEsol in VASP, with its vibrations, 2 runs (2 to 8 atoms): 195 to 347 s each on 16 vCPUs (AMD EPYC).", "a reference gas, relaxed in RPBE in VASP, with its vibrations, 2 runs (2 to 8 atoms): 90 to 338 s each on 16 vCPUs (AMD EPYC).", "a reference gas, relaxed in r²SCAN+rVV10 in VASP, with its vibrations, 2 runs (2 to 8 atoms): 550 to 2,376 s each on 16 vCPUs (AMD EPYC).", "single points in r²SCAN and r²SCAN+rVV10 in VASP, with Bader charges by critic2, and r²SCAN's levels on the fine mesh, 7 runs (127 to 129 atoms): 2,952 to 8,647 s each on 32 vCPUs (AMD EPYC, Intel Xeon).", "a PBEsol single point in VASP, on the coarse mesh, 7 runs (127 to 129 atoms): 939 to 1,625 s each on 16 vCPUs (AMD EPYC, Intel Xeon).", "a RPBE single point in VASP, on the coarse mesh, 7 runs (127 to 129 atoms): 1,152 to 1,912 s each on 16 vCPUs (AMD EPYC, Intel Xeon).", "a search for forms and paths with the learned potential PET-OMat-S 1.0, which only proposes structures (129 atoms): 293 s on 8 vCPUs (Intel Xeon).", "a search for forms and paths with the learned potential PET-MAD-S 1.6, which only proposes structures (129 atoms): 525 s on 8 vCPUs (Intel Xeon).", "the choice of the next runs, with any further paths from the learned potential PET-OMat-S 1.0, 3 runs: 4 to 6 s each on 4 vCPUs (AMD EPYC).", "a r²SCAN single point in VASP, to screen a proposed structure, 18 runs (127 to 129 atoms): 669 to 1,349 s each on 16 vCPUs (AMD EPYC, Intel Xeon).", "a r²SCAN relaxation in VASP, with the guest's force constants, 4 runs (128 to 129 atoms): 2,258 to 4,211 s each on 32 vCPUs (AMD EPYC, Intel Xeon).", "a r²SCAN search for a saddle in VASP, with the guest's force constants and a descent to its ends (129 atoms): 7,078 s on 32 vCPUs (AMD EPYC).", "PBEsol single points in VASP, with and without spin, 4 runs (128 to 129 atoms): 1,714 to 2,557 s each on 16 vCPUs (AMD EPYC, Intel Xeon).", "a search for single sites' forms with the learned potential PET-MAD-S 1.6, which only proposes structures, 2 runs (127 atoms): 446 to 506 s each on 4 vCPUs (Intel Xeon).", "a search for single sites' forms with the learned potential PET-OMat-S 1.0, which only proposes structures, 2 runs (127 atoms): 286 to 416 s each on 4 vCPUs (Intel Xeon).", "a r²SCAN relaxation in VASP, 2 runs (127 atoms): 3,131 to 4,666 s each on 32 vCPUs (Intel Xeon).", "a search for the guest's forms at a vacancy with the learned potential PET-OMat-S 1.0, which only proposes structures, 4 runs (128 atoms): 89 to 182 s each on 8 vCPUs (AMD EPYC, Intel Xeon).", "a search for the guest's forms at a vacancy with the learned potential PET-MAD-S 1.6, which only proposes structures, 2 runs (128 atoms): 132 to 374 s each on 8 vCPUs (AMD EPYC, Intel Xeon)."]}